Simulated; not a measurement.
{"material": "F-43m ZnS(110) on I4₁/amd TiO₂(101)", "family": "junctions of semiconductors and insulators", "design": {"substrate": "TiO2 I4_1/amd", "film": "ZnS", "fit": 1}, "method": "One abrupt interface between two stoichiometric slabs in vacuum, at 0 K, with the film strained to the substrate. Indices are on the axes of each space group's standard setting. Each crystal was relaxed beforehand in r²SCAN+rVV10 in VASP. The learned potential PET-MAD ranked its faces and endings, and with D3 chose the arrangement, and but for magnetic metals and some other magnets set the film's thinning and inner displacements and each slab's far face, which DFT holds as they are. r²SCAN+rVV10 in our DFT code (PAW, 480 eV, dipole correction) relaxed up to 6 Å on each side of the interface, and the same atoms of each slab alone, for up to three pairs of endings. The values are those of the pair with the highest work of separation less the cost of its two cuts, which is the potential's less what the bare slabs gain in DFT. Band edges are those of the unstrained bulk crystals in HSE06, plus any spin–orbit shift from r²SCAN in VASP, lined up by the atoms' potentials in each slab's middle, and followed to the interface along any field there.", "check_against_measurements": {"summary": "The valence offsets were compared with published measurements on 103 pairs, whatever face was measured, and the conduction offsets on 40, many of them derived from measured gaps. They were 0.91 and 0.93 eV off (root mean square). Half of the valence offsets were within 0.38 eV, but 19 missed by over 1 eV, and the worst by 3.9 eV. Sorted afterwards, those with a face that is said to be made neutral by a partly filled plane, or with a warning of a field, did no better than predicting no change, and those with a gap of over 6 eV were about 1.2 eV off. The work and the dipole are unchecked. About a fifth of the library was added after this comparison: most of its magnets, ordered alloys and semimetals, every crystal of over 24 atoms, and those with Pr, Nd or a noble gas.", "properties": {"valence offset": {"bar": "missed, with a mean error in a change of 0.92 eV, against a bar of 0.35 and 1.76 for predicting no change", "least_change_taken_as_resolved": "0.95 eV"}, "conduction offset": {"bar": "missed, with a mean error in a change of 0.70 eV, against a bar of 0.35 and 1.42 for predicting no change", "least_change_taken_as_resolved": "0.95 eV"}}}, "known_limit": "Our DFT code often warns that a k-mesh, which is shifted off Γ, lacks the crystal's symmetry. For 107 bulk crystals with that warning, the HSE06 gaps were within 0.1 eV of VASP's. Its effect on the slabs is untested.", "warnings": ["Nothing tests how far the two crystals would react in time, or whether this interface could be grown. Other faces, endings or oxygen contents can give very different values."], "substrate": {"formula": "TiO2", "space_group": "I4_1/amd", "lattice_lengths_A": [3.785, 3.785, 9.516], "face": "(101)", "cells_in_the_ending": 1, "outer_planes_before_relaxing": "O, TiO at 0.8 Å, TiO at 1.5 Å, O at 2.3 Å", "on_the_relaxed_bare_face": "each element's outermost atom lies at a depth of 0.0 Å for O and 0.8 Å for Ti", "hse06_gap_eV": 3.59, "r2scan_rvv10_gap_without_spin_orbit_coupling_eV": 2.48, "spin_orbit_coupling_included": false, "bare_ionisation_energy_eV": 8.53, "bare_electron_affinity_eV": 4.94}, "film": {"formula": "ZnS", "space_group": "F-43m", "lattice_lengths_A": [5.37, 5.37, 5.37], "face": "(110)", "cells_in_the_ending": 1, "outer_planes_before_relaxing": "ZnS, ZnS at 1.9 Å", "on_the_relaxed_bare_face": "each element's outermost atom lies at a depth of 0.0 Å for S and 0.6 Å for Zn", "note": "The lattice lengths are the unstrained crystal's, and the bare levels the strained film's.", "hse06_gap_eV": 3.4, "r2scan_rvv10_gap_without_spin_orbit_coupling_eV": 2.7, "spin_orbit_coupling_included": true, "bare_ionisation_energy_eV": 6.76, "bare_electron_affinity_eV": 3.35}, "fit": "2 cells of ZnS(110) on 2 of TiO₂(101), with [1-10] along [010], in 38.8 Å² and 112 atoms; the film is strained by −0.3% and −4.7% in the plane and +2.6% along its normal", "values": {"valence_offset_eV": 2.08, "conduction_offset_eV": 1.89, "work_of_separation_J_per_m2": 1.0, "shortest_distance_across_A": 1.99, "interface_dipole_eV": 0.31, "alignment": "staggered (type II), with the lower conduction edge in TiO₂ and the higher valence edge in ZnS"}, "standard_errors": {}, "definitions": {"valence_offset_eV": "The film's valence edge less the substrate's.", "conduction_offset_eV": "The film's conduction edge less the substrate's.", "work_of_separation_J_per_m2": "The energy to part the interface into two relaxed slabs, with the film still strained.", "shortest_distance_across_A": "The shortest distance between an atom of the substrate and one of the film.", "interface_dipole_eV": "How far joining raises the film's levels against the substrate's, from where a common vacuum level puts them."}, "search": ["the learned potential PET-MAD, with D3's dispersion, relaxed 32 placings, and has a work of separation of 1.02 J/m² for this one", "TiO₂ ends, before relaxing and in one cell of its face, in O, TiO at 0.8 Å, TiO at 1.5 Å, O at 2.3 Å", "ZnS ends, before relaxing and in one cell of its face, in ZnS, ZnS at 1.9 Å"], "other_endings": [], "bonding": "shortest distance across 1.99 Å (Zn–O, the film's atom first); contacts within 1.17 times their covalent radii and 0.7 Å of both atoms' shortest: Zn–O 5.2 per nm² at 1.99 Å, S–Ti 5.2 per nm² at 2.61 Å", "structure": {"cell_A": [[3.785, 0.0, 0.0], [0.0, 10.242, 0.0], [0.0, 0.0, 53.76]], "symbols": "O Ti O O Ti O O Ti O O Ti O O Ti O O Ti O O Ti O O Ti O O Ti O O Ti O O Ti O O Ti O O Ti O O Ti O O Ti O O Ti O O Ti O O Ti O O Ti O O Ti O O Ti O O Ti O O Ti O O Ti O Zn S Zn S Zn S Zn S Zn S Zn S Zn S Zn S Zn S Zn S Zn S Zn S Zn S Zn S Zn S Zn S Zn S Zn S Zn S Zn S", "substrate_atoms": 72, "positions_from_the_learned_potential_A": [[3.78, 0.95, 7.32], [3.78, 2.56, 8.17], [1.89, 3.06, 7.95], [3.78, 4.52, 8.72], [1.88, 4.89, 8.74], [3.78, 1.63, 9.68], [1.89, 4.5, 10.78], [0.0, 1.14, 11.58], [1.89, 1.54, 11.7], [3.79, 3.02, 12.26], [1.89, 3.39, 12.4], [3.79, 0.11, 13.14], [1.89, 3.05, 14.31], [1.89, 4.9, 15.04], [1.89, 0.14, 15.19], [3.79, 1.62, 15.77], [1.89, 1.99, 15.92], [1.89, 3.83, 16.65], [1.89, 1.65, 17.83], [1.89, 3.5, 18.56], [3.79, 3.86, 18.7], [3.79, 0.22, 19.29], [1.89, 0.59, 19.44], [1.89, 2.43, 20.17], [1.89, 0.25, 21.34], [1.89, 2.1, 22.08], [3.77, 2.46, 22.22], [1.88, 3.94, 22.79], [3.77, 4.31, 22.92], [1.84, 1.01, 23.68], [3.71, 3.95, 24.83], [1.83, 0.69, 25.6], [3.7, 1.06, 25.73], [1.79, 2.54, 26.32], [3.7, 2.98, 26.42], [0.14, 4.68, 27.19], [1.89, 6.07, 7.32], [1.89, 7.68, 8.17], [3.78, 8.18, 7.95], [1.89, 9.64, 8.72], [3.78, 10.01, 8.74], [1.89, 6.75, 9.68], [3.78, 9.62, 10.78], [1.9, 6.26, 11.58], [0.0, 6.66, 11.7], [1.89, 8.14, 12.26], [3.79, 8.51, 12.4], [1.89, 5.23, 13.14], [3.79, 8.17, 14.31], [3.79, 10.02, 15.04], [3.79, 5.26, 15.19], [1.89, 6.74, 15.77], [3.79, 7.11, 15.92], [3.79, 8.95, 16.65], [3.79, 6.77, 17.83], [3.79, 8.62, 18.56], [1.89, 8.99, 18.7], [1.89, 5.34, 19.29], [3.79, 5.71, 19.44], [3.79, 7.55, 20.17], [3.79, 5.38, 21.34], [3.79, 7.22, 22.08], [1.91, 7.58, 22.22], [0.02, 9.06, 22.79], [1.91, 9.43, 22.92], [0.05, 6.14, 23.68], [1.98, 9.07, 24.83], [0.09, 5.81, 25.6], [1.98, 6.18, 25.73], [0.11, 7.66, 26.32], [1.97, 8.1, 26.42], [1.76, 9.8, 27.18], [2.84, 8.62, 45.87], [0.95, 9.67, 46.44], [0.95, 5.67, 44.43], [2.84, 6.99, 44.31], [2.84, 8.26, 42.37], [0.95, 9.58, 42.42], [0.95, 0.57, 40.45], [2.84, 7.0, 40.45], [2.84, 8.25, 38.5], [0.95, 9.56, 38.5], [0.95, 5.69, 36.56], [2.84, 7.0, 36.56], [2.84, 8.25, 34.61], [0.95, 9.56, 34.61], [0.98, 5.69, 32.66], [2.87, 7.0, 32.67], [2.78, 8.23, 30.71], [0.91, 9.55, 30.73], [0.51, 5.7, 28.86], [2.4, 7.03, 28.79], [2.84, 3.5, 45.87], [0.95, 4.55, 46.44], [0.95, 0.55, 44.43], [2.84, 1.87, 44.31], [2.84, 3.14, 42.37], [0.95, 4.46, 42.42], [0.95, 5.69, 40.45], [2.84, 1.88, 40.45], [2.84, 3.13, 38.5], [0.95, 4.44, 38.5], [0.95, 0.57, 36.56], [2.84, 1.88, 36.56], [2.84, 3.13, 34.61], [0.95, 4.44, 34.61], [0.92, 0.57, 32.66], [2.81, 1.88, 32.67], [2.9, 3.12, 30.71], [0.99, 4.43, 30.73], [1.39, 0.58, 28.86], [3.29, 1.91, 28.8]], "relaxed_positions_A": [[3.78, 0.95, 7.32], [3.78, 2.56, 8.17], [1.89, 3.06, 7.95], [3.78, 4.52, 8.72], [1.88, 4.89, 8.74], [3.78, 1.63, 9.68], [1.89, 4.5, 10.78], [0.0, 1.14, 11.58], [1.89, 1.54, 11.7], [3.79, 3.02, 12.26], [1.89, 3.39, 12.4], [3.79, 0.11, 13.14], [1.89, 3.05, 14.31], [1.89, 4.9, 15.04], [1.89, 0.14, 15.19], [3.79, 1.62, 15.77], [1.89, 1.99, 15.92], [1.89, 3.83, 16.65], [1.89, 1.65, 17.83], [1.89, 3.5, 18.56], [3.79, 3.86, 18.7], [3.79, 0.22, 19.29], [1.89, 0.59, 19.44], [1.89, 2.43, 20.17], [1.89, 0.25, 21.34], [1.89, 2.1, 22.08], [3.77, 2.47, 22.22], [1.88, 3.94, 22.8], [3.77, 4.32, 22.94], [1.84, 1.02, 23.68], [3.7, 3.97, 24.84], [1.8, 0.71, 25.6], [3.7, 1.09, 25.73], [1.79, 2.55, 26.34], [3.71, 3.0, 26.44], [0.14, 4.71, 27.19], [1.89, 6.07, 7.32], [1.89, 7.68, 8.17], [3.78, 8.18, 7.95], [1.89, 9.64, 8.72], [3.78, 10.01, 8.74], [1.89, 6.75, 9.68], [3.78, 9.62, 10.78], [1.9, 6.26, 11.58], [0.0, 6.66, 11.7], [1.89, 8.14, 12.26], [3.79, 8.51, 12.4], [1.89, 5.23, 13.14], [3.79, 8.17, 14.31], [3.79, 10.02, 15.04], [3.79, 5.26, 15.19], [1.89, 6.74, 15.77], [3.79, 7.11, 15.92], [3.79, 8.95, 16.65], [3.79, 6.77, 17.83], [3.79, 8.62, 18.56], [1.89, 8.99, 18.7], [1.89, 5.34, 19.29], [3.79, 5.71, 19.44], [3.79, 7.55, 20.17], [3.79, 5.38, 21.34], [3.79, 7.22, 22.08], [1.91, 7.59, 22.22], [0.02, 9.06, 22.8], [1.91, 9.44, 22.94], [0.06, 6.14, 23.68], [1.98, 9.09, 24.84], [0.09, 5.83, 25.6], [1.98, 6.21, 25.73], [0.1, 7.67, 26.34], [1.97, 8.12, 26.44], [1.76, 9.83, 27.19], [2.84, 8.64, 45.9], [0.94, 9.68, 46.47], [0.95, 5.69, 44.46], [2.84, 7.01, 44.33], [2.84, 8.28, 42.39], [0.95, 9.59, 42.45], [0.95, 0.58, 40.48], [2.84, 7.01, 40.48], [2.84, 8.26, 38.53], [0.95, 9.57, 38.53], [0.95, 5.7, 36.58], [2.84, 7.01, 36.58], [2.84, 8.26, 34.63], [0.95, 9.57, 34.63], [0.98, 5.7, 32.69], [2.87, 7.01, 32.69], [2.77, 8.25, 30.73], [0.91, 9.57, 30.75], [0.49, 5.71, 28.88], [2.38, 7.05, 28.8], [2.84, 3.52, 45.9], [0.94, 4.56, 46.47], [0.95, 0.57, 44.46], [2.84, 1.89, 44.33], [2.84, 3.16, 42.39], [0.95, 4.47, 42.45], [0.95, 5.7, 40.48], [2.84, 1.89, 40.48], [2.84, 3.14, 38.53], [0.95, 4.45, 38.53], [0.95, 0.58, 36.58], [2.84, 1.89, 36.58], [2.84, 3.14, 34.63], [0.95, 4.45, 34.63], [0.92, 0.58, 32.69], [2.81, 1.89, 32.69], [2.91, 3.13, 30.73], [0.99, 4.45, 30.75], [1.41, 0.59, 28.88], [3.31, 1.93, 28.8]], "largest_force_eV_per_A": 0.072}, "run_times": ["structure search with the learned potential PET-MAD and D3 (112 atoms): 162 s on 16 vCPUs (Intel Xeon).", "r²SCAN+rVV10 potentials and edges of a bulk crystal in our DFT code, 2 runs (2 to 6 atoms): 4 to 7 s each on 16 vCPUs (AMD EPYC, Intel Xeon).", "HSE06 band edges of a bulk crystal in our DFT code, 2 runs (2 to 6 atoms): 8 to 9 s each on 16 vCPUs (AMD EPYC, Intel Xeon).", "r²SCAN+rVV10 relaxation of a slab in our DFT code, 3 runs (40 to 112 atoms): 41 to 137 s each on 16 vCPUs (AMD EPYC, Intel Xeon).", "r²SCAN+rVV10 single point of a slab in our DFT code, 3 runs (40 to 112 atoms): 22 to 99 s each on 16 vCPUs (AMD EPYC)."]}